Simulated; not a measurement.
{"series": "Adsorption of the hydrides of Ge, As, Se and Br on β-Si₃N₄(0001) with 6.0 NH₂ and 6.0 NH per nm²", "what_changes": "the element", "about": "These values are gathered from the members' own records, and the series may have further members that aren't given here. A pair of members is compared in the methods that have both. The methods disagree on it if two put it in opposite orders, each by more than any stated margin, and it's otherwise too close to tell if one is within that margin. Signs are counted likewise. A percentage is null where the mean size is within the margin. Agreement between methods doesn't show that they're right.", "quantities": [{"quantity": "adsorption energy, in eV", "methods_and_checks": ["Plane-wave PAW DFT, with one adsorbate in a periodic slab's cell. A learned potential proposed the poses, r²SCAN+rVV10 relaxed the best, and the other functionals took its lowest structure, which they relaxed again on metals and left as it was elsewhere, so another form may be lower in them. Each value is for the lowest structure found in which the adsorbate stays whole, counted from the clean slab and the free adsorbate, and is negative for binding. A member that reacted in every start, or in effect in its lowest structure, is missing. Reactions weren't searched for and no barrier was calculated, so a member with no remark on a lower product may be only metastable too. Members can also differ in their cell, as each one's coverage shows, and unlike surfaces in their slab's thickness and in how fully they're ended."], "members": [{"member": "GeH4", "note": "0.7 per nm²; no bond to the surface; its class is unchecked against measurements", "r²SCAN+rVV10": -0.23, "rev-vdW-DF2": -0.18, "RPBE-D3": -0.23, "HSE06-D3": -0.29, "ωB97M-V": -0.26}, {"member": "AsH3", "note": "0.7 per nm²; no bond to the surface; its class is unchecked against measurements", "r²SCAN+rVV10": -0.25, "rev-vdW-DF2": -0.21, "RPBE-D3": -0.26, "HSE06-D3": -0.33, "ωB97M-V": -0.27}, {"member": "H2Se", "note": "0.7 per nm²; no bond to the surface; the search also met a lower product of a reaction, at -0.39 eV in r²SCAN+rVV10; its class is unchecked against measurements", "r²SCAN+rVV10": -0.32, "rev-vdW-DF2": -0.28, "RPBE-D3": -0.33, "HSE06-D3": -0.37, "ωB97M-V": -0.3}, {"member": "HBr", "note": "0.7 per nm²; no bond to the surface; the search also met a lower product of a reaction, at -1.22 eV in r²SCAN+rVV10; its class is unchecked against measurements", "r²SCAN+rVV10": -0.19, "rev-vdW-DF2": -0.17, "RPBE-D3": -0.2, "HSE06-D3": -0.23, "ωB97M-V": -0.2}], "agreement": {"margin": 0.05, "all methods": {"on_each_member's_sign": {"agree": 4, "disagree": 0}, "on_each_pair's_order": {"agree": 1, "disagree": 0, "too_close_to_tell": 5}}, "rev-vdW-DF2 against r²SCAN+rVV10": {"on_each_member's_sign": {"agree": 4, "disagree": 0}, "on_each_pair's_order": {"agree": 3, "disagree": 0, "too_close_to_tell": 3}, "mean_difference": 0.0375, "mean_absolute_difference_as_percent_of_the_mean_size": 15.2, "mean_absolute_difference_in_changes_between_members_as_percent_of_their_mean_size": 22.0}, "RPBE-D3 against r²SCAN+rVV10": {"on_each_member's_sign": {"agree": 4, "disagree": 0}, "on_each_pair's_order": {"agree": 4, "disagree": 0, "too_close_to_tell": 2}, "mean_difference": -0.0075, "mean_absolute_difference_as_percent_of_the_mean_size": 3.0, "mean_absolute_difference_in_changes_between_members_as_percent_of_their_mean_size": 7.3}, "HSE06-D3 against r²SCAN+rVV10": {"on_each_member's_sign": {"agree": 4, "disagree": 0}, "on_each_pair's_order": {"agree": 3, "disagree": 0, "too_close_to_tell": 3}, "mean_difference": -0.0575, "mean_absolute_difference_as_percent_of_the_mean_size": 23.2, "mean_absolute_difference_in_changes_between_members_as_percent_of_their_mean_size": 31.7}, "ωB97M-V against r²SCAN+rVV10": {"on_each_member's_sign": {"agree": 4, "disagree": 0}, "on_each_pair's_order": {"agree": 2, "disagree": 0, "too_close_to_tell": 4}, "mean_difference": -0.01, "mean_absolute_difference_as_percent_of_the_mean_size": 8.1, "mean_absolute_difference_in_changes_between_members_as_percent_of_their_mean_size": 39.0}}}]}